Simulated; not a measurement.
{"formula": "Mg2Nb2O7", "space_group": "P-1", "property": "effective masses", "method": {"name": "r²SCAN without spin–orbit coupling or phonons, as the bare bands' conductivity masses, averaged over each edge's carriers at 300 K", "program": "The DFT code and BoltzTraP2 26.3.1"}, "notes": ["A carrier's mass is the harmonic mean over directions.", "The distance to the next band is the least at one k-point, among the states within 0.1 eV of the edge.", "Coordinates of k are in the reciprocal axes of the conventional cell.", "The remaining notes are on the crystal's structure and ground state.", "In a wide-gap oxide of Ti, V, Nb, Ta, Mo or W, the gap in r²SCAN is typically 0 to 15% below the measured edge of absorption, by our tests."], "caution": "Some of these results are doubtful; see the notes after them.", "values": {"electron_mass_mₑ": 5.6, "electron_masses_by_direction_mₑ": {"at 44° from the normal to the ac plane": 3.6, "at 39° from the normal to the bc plane": 5.6, "at 30° from c": 13}, "electron_density_of_states_mass_mₑ": 6.9, "effective_density_of_conduction_states_at_300_K_per_cm3": 4.6e+20, "conduction_bottom_at": "near k = (0.03, 0.38, −0.54)", "distance_to_the_next_conduction_band_eV": 0.05, "hole_mass_mₑ": 4.2, "hole_masses_by_direction_mₑ": {"at 36° from the normal to the bc plane": 2.3, "at 42° from b": 5.7, "at 26° from the normal to the ab plane": 9.9}, "hole_density_of_states_mass_mₑ": 4.5, "effective_density_of_valence_states_at_300_K_per_cm3": 2.4e+20, "valence_top_at": "zone-boundary point k = (0, 0.5, 0)", "distance_to_the_next_valence_band_eV": 0.01}, "structure": {"cell": {"a": 5.276, "b": 5.391, "c": 10.373, "alpha": 103.7, "beta": 95.19, "gamma": 100.25}, "sites": [["Mg", "2i", 0.0057, 0.2912, 0.0861], ["Mg", "2i", 0.0092, 0.2887, 0.5722], ["Nb", "2i", 0.3737, 0.3167, 0.8563], ["Nb", "2i", 0.4283, 0.2435, 0.3625], ["O", "2i", 0.1462, 0.4675, 0.7615], ["O", "2i", 0.1606, 0.0787, 0.9183], ["O", "2i", 0.1466, 0.0655, 0.4165], ["O", "2i", 0.2765, 0.5653, 0.5042], ["O", "2i", 0.291, 0.5966, 0.0227], ["O", "2i", 0.3356, 0.3664, 0.2194], ["O", "2i", 0.4418, 0.0598, 0.7056]], "relaxed_in": "r²SCAN", "starting_structure": "a guess, made by putting other elements into another crystal's structure, and relaxing or resizing it with learned potentials"}, "ground_state": {"method": "r²SCAN", "program": "dft", "energy_above_hull_meV_per_atom": 45, "magnetic_order": "none"}, "notes_on_the_results": {"notes": ["The remaining notes are on the crystal's structure and ground state.", "The crystal's relaxation moved far from the starting structure."], "on_the_method": {"known_error": "We have no test on bands as narrow as its electrons' and holes', whose masses depend strongly on the functional, and whose real carriers often hop as small polarons."}}, "run_times": {"this_property": ["r²SCAN single point with band energies, 5 runs (22 atoms, 40 k-points): from 11 s (bands at 100 k-points) to 17 s (bands at 320 k-points) on 16 vCPUs (AMD EPYC), summing to 66 s.", "r²SCAN single point with band energies (22 atoms, 40 k-points, bands at 1 k-point): 11 s on 4 vCPUs (AMD EPYC).", "BoltzTraP2, band interpolation and Boltzmann transport (22 atoms, 9 bands, 481 irreducible k-points): 8 s on 4 vCPUs (Intel Xeon).", "Together these used 19 vCPU-minutes."]}}